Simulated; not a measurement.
{"material": "Fm-3m TaC(100) on F-43m YNiSb(100)", "family": "metals on semiconductors and insulators", "design": {"substrate": "YNiSb", "film": "TaC", "fit": 1}, "method": "One abrupt interface between two stoichiometric slabs in vacuum, at 0 K, with the film strained to the substrate. Indices are on the axes of each space group's standard setting. Each crystal was relaxed beforehand in r²SCAN+rVV10 in VASP. The learned potential PET-MAD ranked its faces and endings, and with D3 chose the arrangement, and but for magnetic metals and some other magnets set the film's thinning and inner displacements and each slab's far face, which DFT holds as they are. r²SCAN+rVV10 in our DFT code (PAW, 480 eV, dipole correction) relaxed up to 6 Å on each side of the interface, and the same atoms of each slab alone, for up to three pairs of endings. The values are those of the pair with the highest work of separation less the cost of its two cuts, which is the potential's less what the bare slabs gain in DFT. Band edges are those of the unstrained bulk crystals in HSE06, plus any spin–orbit shift from r²SCAN in VASP, lined up by the atoms' potentials in each slab's middle, and followed to the interface along any field there.", "check_against_measurements": {"summary": "The barriers were compared with published measurements on 249 pairs, whatever face was measured and with a pair's two barriers related by its measured gap, and were 0.45 eV off for electrons and 0.53 for holes (root mean square), with the largest misses on wide gaps. Their differences between two substrates under one metal beat predicting none, though for electrons only narrowly without the gaps of over 5 eV, but those between two metals on one substrate didn't: they were 0.44 eV off against 0.38, though 70% of those measured at 0.2 eV or more had the right sign. The works were compared with those of 62 pairs, mostly from liquid drops on ceramics or glass and then raised by 28% (the median by which the solid metals' calculated surface energies exceed their liquids' measured surface tensions), and were 0.76 J/m² too high on average, most of all on nitrides, SiC and diamond, and their differences were worse than predicting none (1.04 against 0.54 J/m²). The dipole is unchecked. Where two metals' barriers were calculated to differ by 0.65 eV or more, the measured difference was typically a third of that, so a ranking of metals is the calculation's, and may not hold in real contacts. The 25 electron barriers that were calculated at 0.6 eV or less, with 1.5 eV or more for holes, were 0.5 eV too low on average. About a fifth of the library was added after this comparison: most of its magnets, ordered alloys and semimetals, every crystal of over 24 atoms, and those with Pr, Nd or a noble gas. Eleven electron barriers with those metals, seven of them Cr's, were then 0.77 eV off, or 0.43 without Cr on BN, which was 2.2 eV too low. Three more were stopped unfinished.", "properties": {"electron barrier": {"bar": "missed, with an error in a change of substrate of 0.63 eV, against a bar of 0.40 and 1.31 for predicting no change", "least_change_taken_as_resolved": "0.65 eV"}, "hole barrier": {"bar": "missed, with an error in a change of substrate of 0.80 eV, against a bar of 0.40 and 1.71 for predicting no change", "least_change_taken_as_resolved": "0.8 eV"}}, "failed": {"a barrier's change between two metals on one substrate": "an error of 0.44 eV, against a bar of 0.40 and 0.38 for predicting no change", "work of separation": "an error in a change of 1.04 J/m², against a bar of 0.45 and 0.54 for predicting no change"}}, "warnings": ["Nothing tests how far the two crystals would react in time, or whether this interface could be grown. Other faces, endings or oxygen contents can give very different values."], "caution": "Some of these results are doubtful; see the notes after them.", "substrate": {"formula": "YNiSb", "space_group": "F-43m", "lattice_lengths_A": [6.312, 6.312, 6.312], "face": "(100)", "cells_in_the_ending": 2, "outer_planes_before_relaxing": "Ni, Y₂Sb₂ at 1.6 Å", "on_the_relaxed_bare_face": "each element's outermost atom lies at a depth of 0.0 Å for Ni, 1.1 Å for Sb and 1.1 Å for Y", "hse06_gap_eV": 0.4, "r2scan_rvv10_gap_without_spin_orbit_coupling_eV": 0.4, "spin_orbit_coupling_included": true, "bare_ionisation_energy_eV": 3.81, "bare_electron_affinity_eV": 3.41}, "film": {"formula": "TaC", "space_group": "Fm-3m", "lattice_lengths_A": [4.455, 4.455, 4.455], "face": "(100)", "cells_in_the_ending": 1, "outer_planes_before_relaxing": "TaC, TaC at 2.2 Å", "on_the_relaxed_bare_face": "each element's outermost atom lies at a depth of 0.0 Å for C and 0.2 Å for Ta", "note": "The lattice lengths are the unstrained crystal's, and the bare levels the strained film's.", "bare_work_function_eV": 3.69}, "fit": "4 cells of TaC(100) on 2 of YNiSb(100), with [01-1] along [001], in 39.8 Å² and 90 atoms; the film is strained by +0.2% and +0.2% in the plane and +0.2% along its normal", "values": {"electron_barrier_eV": 0.16, "hole_barrier_eV": 0.24, "work_of_separation_J_per_m2": 1.98, "shortest_distance_across_A": 1.82, "interface_dipole_eV": 0.12}, "standard_errors": {}, "definitions": {"electron_barrier_eV": "The substrate's conduction edge less the Fermi level.", "hole_barrier_eV": "The Fermi level less the substrate's valence edge.", "work_of_separation_J_per_m2": "The energy to part the interface into two relaxed slabs, with the film still strained.", "shortest_distance_across_A": "The shortest distance between an atom of the substrate and one of the film.", "interface_dipole_eV": "How far joining raises the film's levels against the substrate's, from where a common vacuum level puts them."}, "search": ["the learned potential PET-MAD, with D3's dispersion, relaxed 32 placings, and has a work of separation of 1.98 J/m² for this one", "YNiSb(100) is made neutral by a partly filled outer plane, and ends, before relaxing and in 2 cells of its face, in Ni, Y₂Sb₂ at 1.6 Å", "TaC ends, before relaxing and in one cell of its face, in TaC, TaC at 2.2 Å"], "other_endings": [], "bonding": "shortest distance across 1.82 Å (C–Ni, the film's atom first); contacts within 1.17 times their covalent radii and 0.7 Å of both atoms' shortest: C–Ni 2.5 per nm² at 1.82 Å, Ta–Sb 5.0 per nm² at 3.24–3.25 Å, Ta–Y 5.0 per nm² at 3.28 Å", "structure": {"cell_A": [[4.463, 4.463, 0.0], [-4.463, 4.463, 0.0], [0.0, 0.0, 48.0]], "symbols": "Ni Y Sb Y Sb Ni Ni Y Sb Y Sb Ni Ni Y Sb Y Sb Ni Ni Y Sb Y Sb Ni Ni Y Sb Y Sb Ni Ni Y Sb Y Sb Ni Ni Y Sb Y Sb Ni Ta C Ta C Ta C Ta C Ta C Ta C Ta C Ta C Ta C Ta C Ta C Ta C Ta C Ta C Ta C Ta C Ta C Ta C Ta C Ta C Ta C Ta C Ta C Ta C", "substrate_atoms": 42, "positions_from_the_learned_potential_A": [[-2.23, 4.47, 6.81], [4.38, 4.47, 7.99], [-2.23, 2.24, 7.94], [0.08, 4.47, 7.99], [-2.23, 6.69, 7.94], [0.0, 6.7, 9.56], [-0.0, 2.23, 9.56], [-2.23, 6.69, 11.12], [0.01, 4.46, 11.12], [-2.23, 2.24, 11.12], [4.45, 4.46, 11.12], [-2.23, 4.46, 12.69], [2.23, 4.46, 12.69], [-4.46, 4.46, 14.27], [-2.23, 2.23, 14.27], [0.0, 4.46, 14.27], [-2.23, 6.69, 14.27], [-0.0, 6.69, 15.84], [-0.0, 2.23, 15.84], [2.23, 2.23, 17.42], [0.0, 4.46, 17.42], [-2.23, 2.23, 17.42], [0.0, 0.0, 17.42], [-2.23, 4.46, 19.0], [2.23, 4.46, 19.0], [-4.46, 4.46, 20.58], [-2.23, 2.23, 20.58], [0.0, 4.46, 20.58], [-2.23, 6.69, 20.58], [0.0, 6.69, 22.16], [0.0, 2.23, 22.16], [2.22, 2.23, 23.7], [-0.0, 4.48, 23.75], [-2.22, 2.23, 23.7], [-0.0, 8.91, 23.75], [-2.23, 4.46, 25.3], [2.23, 4.46, 25.31], [-0.0, 8.71, 26.92], [-2.08, 2.23, 26.8], [-0.0, 4.67, 26.91], [2.07, 2.23, 26.79], [-0.0, 2.23, 28.27], [-0.01, 6.7, 40.97], [4.45, 4.47, 41.19], [2.22, 2.23, 38.84], [-0.02, 6.7, 38.91], [-0.01, 6.7, 36.67], [-0.01, 4.47, 36.67], [2.23, 2.24, 34.43], [-0.01, 6.7, 34.46], [-0.02, 6.7, 32.25], [2.21, 2.23, 32.16], [-2.22, 6.7, 29.99], [-0.01, 6.7, 29.91], [-2.24, 4.47, 40.97], [2.22, 2.24, 41.19], [4.45, 4.47, 38.84], [-2.25, 4.47, 38.91], [-2.25, 4.47, 36.67], [2.22, 6.7, 36.67], [4.45, 4.46, 34.46], [-2.25, 4.47, 34.46], [-2.25, 4.47, 32.25], [4.45, 4.47, 32.24], [-0.01, 8.91, 30.18], [-2.24, 4.47, 29.92], [2.22, 4.47, 40.97], [2.22, 6.7, 41.19], [-0.01, 4.47, 38.84], [2.22, 4.47, 38.91], [2.22, 4.47, 36.67], [2.22, 2.23, 36.67], [-0.01, 4.48, 34.45], [2.21, 4.47, 34.46], [2.22, 4.47, 32.24], [-0.02, 4.46, 32.24], [-0.02, 4.49, 30.18], [2.22, 4.47, 29.92], [-0.01, 2.24, 40.97], [-0.01, 4.47, 41.19], [2.22, 6.7, 38.84], [-0.02, 2.23, 38.91], [-0.01, 2.23, 36.67], [4.45, 4.47, 36.67], [2.21, 6.7, 34.43], [-0.01, 2.24, 34.45], [-0.01, 2.23, 32.23], [2.22, 6.7, 32.16], [2.19, 6.7, 30.0], [-0.01, 2.24, 30.08]], "relaxed_positions_A": [[-2.23, 4.47, 6.81], [4.38, 4.47, 7.99], [-2.23, 2.24, 7.94], [0.08, 4.47, 7.99], [-2.23, 6.69, 7.94], [0.0, 6.7, 9.56], [-0.0, 2.23, 9.56], [-2.23, 6.69, 11.12], [0.01, 4.46, 11.12], [-2.23, 2.24, 11.12], [4.45, 4.46, 11.12], [-2.23, 4.46, 12.69], [2.23, 4.46, 12.69], [-4.46, 4.46, 14.27], [-2.23, 2.23, 14.27], [0.0, 4.46, 14.27], [-2.23, 6.69, 14.27], [0.0, 6.69, 15.84], [0.0, 2.23, 15.84], [2.23, 2.23, 17.42], [0.0, 4.46, 17.42], [-2.23, 2.23, 17.42], [0.0, 0.0, 17.42], [-2.23, 4.46, 19.0], [2.23, 4.46, 19.0], [-4.46, 4.46, 20.58], [-2.23, 2.23, 20.58], [0.0, 4.46, 20.58], [-2.23, 6.69, 20.58], [0.0, 6.69, 22.16], [0.0, 2.23, 22.16], [2.22, 2.23, 23.71], [-0.0, 4.47, 23.75], [-2.22, 2.23, 23.71], [-0.0, 8.91, 23.75], [-2.23, 4.46, 25.31], [2.23, 4.46, 25.31], [-0.0, 8.71, 26.92], [-2.09, 2.23, 26.82], [-0.0, 4.68, 26.92], [2.09, 2.23, 26.82], [-0.0, 2.23, 28.31], [-0.01, 6.7, 41.03], [4.45, 4.47, 41.25], [2.22, 2.24, 38.9], [-0.01, 6.7, 38.98], [-0.01, 6.7, 36.73], [-0.01, 4.47, 36.73], [2.23, 2.24, 34.46], [-0.01, 6.7, 34.52], [-0.01, 6.7, 32.31], [2.22, 2.24, 32.23], [-2.22, 6.7, 30.07], [-0.01, 6.7, 29.96], [-2.24, 4.47, 41.03], [2.22, 2.24, 41.25], [4.45, 4.47, 38.9], [-2.25, 4.47, 38.98], [-2.24, 4.47, 36.73], [2.22, 6.7, 36.73], [4.45, 4.46, 34.48], [-2.24, 4.47, 34.52], [-2.24, 4.47, 32.3], [4.45, 4.47, 32.26], [-0.01, 8.91, 30.19], [-2.24, 4.47, 30.0], [2.22, 4.47, 41.03], [2.22, 6.7, 41.25], [-0.01, 4.47, 38.9], [2.22, 4.47, 38.98], [2.22, 4.47, 36.73], [2.22, 2.24, 36.73], [-0.01, 4.47, 34.48], [2.22, 4.47, 34.52], [2.22, 4.47, 32.3], [-0.01, 4.46, 32.26], [-0.01, 4.49, 30.19], [2.22, 4.47, 30.0], [-0.01, 2.24, 41.03], [-0.01, 4.47, 41.25], [2.22, 6.7, 38.9], [-0.01, 2.23, 38.98], [-0.01, 2.24, 36.73], [4.45, 4.47, 36.73], [2.21, 6.7, 34.46], [-0.01, 2.24, 34.51], [-0.01, 2.24, 32.27], [2.22, 6.7, 32.23], [2.2, 6.7, 30.07], [-0.01, 2.24, 30.12]], "largest_force_eV_per_A": 0.07}, "notes_on_the_results": {"known_limit": "Against measurements of liquid metals on crystals with a gap, this method's works of separation did worse than predicting no change. They are those of ideal, clean faces, and can be many times the measured ones, above all on diamond, SiC and nitrides. Our DFT code often warns that a k-mesh, which is shifted off Γ, lacks the crystal's symmetry. For 107 bulk crystals with that warning, the HSE06 gaps were within 0.1 eV of VASP's. Its effect on the slabs is untested. ", "warnings": ["Alone, the slab of YNiSb has states deep in its gap, as a face that isn't fully reconstructed does. Its bare levels, the dipole and the work may therefore be far from a real surface's, and so may the line-up where the crystals hardly bond."]}, "run_times": ["structure search with the learned potential PET-MAD and D3 (90 atoms): 140 s on 16 vCPUs (AMD EPYC).", "r²SCAN+rVV10 potentials and edges of a bulk crystal in our DFT code (3 atoms): 7 s on 16 vCPUs (Intel Xeon).", "HSE06 band edges of a bulk crystal in our DFT code (3 atoms): 7 s on 16 vCPUs (AMD EPYC).", "r²SCAN+rVV10 relaxation of a slab in our DFT code, 3 runs (42 to 90 atoms): 51 to 409 s each on 16 vCPUs (Intel Xeon).", "r²SCAN+rVV10 single point of a slab in our DFT code, 3 runs (42 to 90 atoms): 35 to 251 s each on 16 vCPUs (Intel Xeon)."]}